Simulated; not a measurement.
{"film": "amorphous InGaZnO₄ of low density (4.75 g/cm³)", "defect": "one added O", "series": "Added O atoms in amorphous InGaZnO₄ of low density (4.75 g/cm³), from site to site", "method": "Plane-wave PAW DFT in our DFT code, at the one k-point (¼, ¼, ¼) and at the film's own fixed lattice. r²SCAN found the structures, with the middle of a smooth cutoff at 330 eV in the searches and then at 540 eV. HSE06, DD-PBE0 and HISS are single points at those structures, at 510 eV. DD-PBE0 has 1/ε∞ = 0.337 of exact exchange, by the film's calculated ε∞, and HISS is a double range-separated hybrid. An even number of electrons was relaxed without spin, and then tested for a lower magnetic state in r²SCAN, but in the hybrids only at a peroxide's saddles with a narrow gap. \"HSE06, relaxed\" is no single point, but has each structure converged again in HSE06. At each charge DFT relaxed starting structures about the site. Where a first round of those gave a form of the wanted sort, with an even number of electrons, a learned potential proposed more. The lowest form of that sort was taken, which needn't be the lowest in the cell. Where hops were searched, it then settled, step by step, into any lower minimum that it reaches with its charge kept, either over less than 0.2 eV or, if that minimum is no hop away, by a way no higher than its lowest hop. The film wasn't annealed about it. At −2 the added O is an oxide ion like the rest, and is taken to be the one that is left over when all O are matched to the perfect film's sites by the least movement. At 0 two O are bonded, as a peroxide. The first starts lay within about 3.5 Å of the chosen O, and were followed wherever they relaxed to. The charge −1, which has one hole within 4.2 Å of the added O, was searched from their forms. A single hole counts as trapped if two atoms have at least 0.45 of its spin in r²SCAN, by Hirshfeld's moments. r²SCAN tends to spread a hole, and to distort the film too little about it. It may find none where a hybrid would, and the hybrids' single points may bind one too weakly. That, or a missed form, would make the correlation energy U too low. So a hole was also relaxed in HSE06 directly, with the metals pushed back from one O near the defect, and the spin set there. It began from r²SCAN's lowest minimum, or from the form with no hole, and r²SCAN's starts may include its result. In \"HSE06, relaxed\", levels and comparisons between sites take the lower of the two forms, unless that hole went over 4.2 Å away. Where it's over 0.1 eV the lower, those comparisons leave out the other methods' values that involve this charge, as a film's means always do. They leave out those values in every method where HSE06's hole didn't stay at the defect, and r²SCAN's lies over 0.2 eV above one that spread or went elsewhere. A hop moves the defect by over 1.5 Å, or changes which anions are bonded to each other. It keeps its charge all the way, and in r²SCAN has a barrier back of at least 0.15 eV. Ways on which the charge leaves for a band weren't aimed at, and don't count. An oxide ion often moves by pushing on the next, so any O within 3 Å of it may make that move. But where the spare's own place moves no more than 1.5 Å, it's called a rearrangement, and isn't ranked among the ion's hops. A peroxide's paths were searched without spin, so a lower one on which its two holes part would be missed. A hop's barrier is r²SCAN's highest saddle over the start, with no zero-point energy or correction for images. Where it has several, those within 0.1 eV of that one were tested too, and some lower ones, as where its prefactor is large. So was every saddle at which a peroxide's bond is over 1.6 Å long, or shared with a third O, as the hybrids raise those. Its rate adds the waiting time over any of them that lengthens the wait by a quarter or more in some method. An untested one may still be the slowest. A rate is along that one way, and counts no time in any minimum but the start. A hop's end may fall further. A single hop may be undone, so these aren't the activation energies of diffusion. Climbing-image nudged elastic bands (NEBs) ran towards the likeliest neighbouring minima. A saddle was sought at each hump, and any that converged was relaxed down both sides, until saddles, or NEBs with no hump, joined the two ends, or a few rounds had run. The lowest hops found are given, with each sort of end in turn. Rates are from harmonic transition-state theory with quantum modes and no thermal expansion, times Skodje and Truhlar's tunnelling factor for a parabolic barrier. A prefactor is one saddle's rate divided by exp(−barrier/kT), so it includes the zero-point energy, which the barrier leaves out. Every method's rate has r²SCAN's prefactor, in which any other mode within 15 cm⁻¹ of zero counts as 15. The modes are the whole cell's, at the lower cutoff. Structures and charges are r²SCAN's. A way that was still unjoined after a few rounds of NEBs was dropped, unless those put it under every joined hop, in which case more were run. In, Ga and Zn count as bonded to O, F or N within 2.65, 2.35 and 2.5 Å, and to Cl within 0.35 more. Two anions are bonded within 2.1 Å, or 2.3 with Cl. A metal's count of O leaves out an added O₂. Its bond to O is broken or made if it passes that length by 0.15 Å on both sides.", "film's_making": "The film is modelled by 8 cubic, periodic and stoichiometric cells of 168 atoms, with no surface and no hydrogen of their own. A learned potential cooled each from a melt, at 10 K/ps from 1,900 to 700 K, in a swollen box that it then released, which left it less dense, with wider voids. r²SCAN relaxed the cells to zero pressure, though a cube keeps a shear stress of about 1 GPa, and aged them: it put a vacancy (neutral, and +2) or a proton at each O, or a hydride beside each metal atom, relaxed, undid that and relaxed again, and kept any form that was over 0.04 eV lower with no O–O or metal–metal bond. A wider search can still find lower ones. A sputtered or ALD film isn't made so, and its structure may differ.", "known_errors": "At 14 sites of seven such defects in two compositions, r²SCAN's search was repeated with about twice the starts and paths. Two, of F and Cl in an O's place, found lower starts and hadn't ended. Of the others' 14 lowest barriers, eight stayed within 0.05 eV, and six fell, by 3 to 23%, so a lower hop is often missed. Converged again in cells four times as large, in r²SCAN at the lower cutoff, 13 barriers moved by 0.06 eV (root mean square; 4% of their mean), and one of them by about 20%. Another, which moves 26 atoms, didn't converge there. At the same structures, 94 r²SCAN barriers, none of them O₂'s, differed in VASP by 0.05 eV (root mean square; 4% of their mean), and the oxide ion's by 9%. Against the RPA at the same structures, 131 barriers of F, Cl, N₂ and the oxide ion differed by 8% in r²SCAN, 4% in HSE06, 5% in DD-PBE0 and 14% in HISS (root mean squares, over their mean of 1.3 eV). But 31 of a peroxide were on average 5% under the RPA's in r²SCAN, and 28% over it in HSE06, 33% in DD-PBE0 and 55% in HISS. These defects' prefactors weren't tested, and nor was the harmonic approximation.", "lab_check": "We know of no measured barrier or rate that is surely this defect's, so these values are unchecked.", "cell": {"atoms": "In24 Ga24 Zn24 O96", "side_Å": 13.74, "film's_density_g/cm³": 4.75}, "site": "cell 7, site 130, an O that was chosen at random, apart from its cell's others", "charges": [{"charge": "−2", "start": {"it_is": "an oxide ion", "its_anions": [{"atom": "O", "its_metals_(and_how_many_O_each_has)": "Ga at 1.85 Å (4 O), Ga at 2.10 Å (5 O), In at 2.13 Å (5 O)", "Bader_charge_e": -1.29}]}, "other_charges'_lowest_forms,_with_electrons_at_the_conduction_edge": {"0": {"away_Å": 6.1, "over_this_start,_with_that_move_but_no_barrier_eV": {"r²SCAN": 1.75, "HSE06": 2.11, "DD-PBE0": 3.31, "HISS": 2.7}}, "−1": {"away_Å": 0.5, "over_this_start,_with_that_move_but_no_barrier_eV": {"r²SCAN": 0.99, "HSE06": 1.22, "DD-PBE0": 1.74, "HISS": 1.41, "HSE06, relaxed": 1.25}}}, "search": "22 relaxations at neighbouring places, 21 NEBs and 22 saddles, some of which may be the same", "hops": [{"hop": "the spare oxide ion moves on", "the_spare's_place_moves,_whichever_O_takes_it,_by_Å": 1.58, "saddles_on_the_way": 2, "film's_change": {"furthest_move": "O by 1.58 Å", "move_over_0.5_Å": "3 O, 2 Zn and 1 Ga", "bonds_broken": "1 In–O, 1 Ga–O and 2 Zn–O", "bonds_made": "1 In–O and 1 Zn–O"}, "saddle": {"its_unstable_mode_moves_most": "O", "moving_O's_metals": "Ga at 1.84 Å (4 O), Ga at 1.87 Å (4 O)", "atoms_within_3.5_Å_of_the_moving_O_xyz": "O 0.00 0.00 0.00; Ga 1.13 1.25 -0.75; Ga 1.27 -0.68 1.20; O 2.43 0.72 0.54; O 0.31 2.82 -0.07; In -0.88 2.26 1.69; O 0.58 -1.17 2.80; O 2.02 -2.27 0.61; O 1.75 1.24 -2.47; O 0.73 1.69 2.82", "imaginary_wavenumber_cm⁻¹": 78}, "end": {"it_is": "an oxide ion", "its_anions": [{"atom": "O", "its_metals_(and_how_many_O_each_has)": "Ga at 1.90 Å (4 O), Ga at 1.92 Å (4 O), In at 2.31 Å (6 O)", "Bader_charge_e": -1.3}]}, "end_over_the_start_eV": {"r²SCAN": 0.49, "HSE06": 0.42, "DD-PBE0": 0.39, "HISS": 0.38, "HSE06, relaxed": 0.43}, "barrier_eV": {"r²SCAN": 0.69, "HSE06": 0.61, "DD-PBE0": 0.62, "HISS": 0.64, "HSE06, relaxed": 0.62}, "barrier's_range_across_methods": {"eV": 0.08, "percent_of_their_mean": 12}, "zero-point_change_eV": 0.0, "other_saddles_that_slow_it": [{"over_r²SCAN's_highest_eV": {"r²SCAN": -0.03, "HSE06": 0.02, "DD-PBE0": 0.03, "HISS": 0.04}, "imaginary_wavenumber_cm⁻¹": 70, "zero-point_change_eV": 0.0, "prefactor_THz": {"100 °C": 3.7, "250 °C": 4.0, "400 °C": 4.1}}], "rates": {"100 °C": {"prefactor_THz": 4.3, "log10_of_the_rate_per_second": {"r²SCAN": 3.1, "HSE06": 3.8, "DD-PBE0": 3.6, "HISS": 3.3, "HSE06, relaxed": 3.8}, "range_in_decades": 0.7}, "250 °C": {"prefactor_THz": 4.8, "log10_of_the_rate_per_second": {"r²SCAN": 5.8, "HSE06": 6.3, "DD-PBE0": 6.2, "HISS": 5.9, "HSE06, relaxed": 6.3}, "range_in_decades": 0.5}, "400 °C": {"prefactor_THz": 5.0, "log10_of_the_rate_per_second": {"r²SCAN": 7.3, "HSE06": 7.7, "DD-PBE0": 7.6, "HISS": 7.4, "HSE06, relaxed": 7.6}, "range_in_decades": 0.4}}, "notes": ["Its rates count the other saddle given too, while the barrier and the prefactor beside them are those of r²SCAN's highest alone. A height over it is from single points at both saddles, as the search left them, with spin tested only at a narrow gap. Relaxed HSE06 takes HSE06's."]}, {"hop": "the spare oxide ion moves on", "the_spare's_place_moves,_whichever_O_takes_it,_by_Å": 3.19, "saddles_on_the_way": 2, "film's_change": {"furthest_move": "O by 3.19 Å", "move_over_0.5_Å": "3 O, 1 Ga and 2 Zn", "bonds_broken": "2 Ga–O and 2 Zn–O", "bonds_made": "1 In–O, 1 Ga–O and 2 Zn–O"}, "saddle": {"its_unstable_mode_moves_most": "O", "moving_O's_metals": "Ga at 1.85 Å (5 O), Zn at 2.02 Å (4 O), In at 2.05 Å (5 O)", "atoms_within_3.5_Å_of_the_moving_O_xyz": "O 0.00 0.00 0.00; Ga -0.10 1.79 0.46; Zn -0.34 0.18 -1.99; In 0.36 -2.01 -0.01; O 0.51 1.13 2.20; O -0.46 2.10 -1.38; O -0.54 -1.74 -1.87; Ga 0.24 -0.54 2.95; O 0.37 -2.14 2.09; O 2.45 -2.37 0.07; Ga 1.30 2.40 -2.05; O 1.46 3.12 0.02", "imaginary_wavenumber_cm⁻¹": 86}, "end": {"it_is": "an oxide ion", "its_anions": [{"atom": "O", "its_metals_(and_how_many_O_each_has)": "Ga at 1.81 Å (4 O), In at 2.17 Å (5 O), In at 2.20 Å (6 O)", "Bader_charge_e": -1.31}]}, "end_over_the_start_eV": {"r²SCAN": -0.12, "HSE06": -0.02, "DD-PBE0": -0.17, "HISS": -0.29, "HSE06, relaxed": 0.0}, "barrier_eV": {"r²SCAN": 1.03, "HSE06": 1.11, "DD-PBE0": 1.07, "HISS": 1.03, "HSE06, relaxed": 1.12}, "barrier's_range_across_methods": {"eV": 0.09, "percent_of_their_mean": 9}, "zero-point_change_eV": 0.05, "rates": {"100 °C": {"prefactor_THz": 0.31, "log10_of_the_rate_per_second": {"HSE06": -3.5, "DD-PBE0": -3.0, "HISS": -2.4, "HSE06, relaxed": -3.6}, "range_in_decades": 1.2}, "250 °C": {"prefactor_THz": 0.41, "log10_of_the_rate_per_second": {"HSE06": 0.9, "DD-PBE0": 1.3, "HISS": 1.7, "HSE06, relaxed": 0.8}, "range_in_decades": 0.9}, "400 °C": {"prefactor_THz": 0.46, "log10_of_the_rate_per_second": {"HSE06": 3.4, "DD-PBE0": 3.6, "HISS": 4.0, "HSE06, relaxed": 3.3}, "range_in_decades": 0.7}}, "notes": ["At the saddle, in r²SCAN, the highest filled level lies over the conduction edge or within 0.3 eV of it, so in a larger cell the band may take its electrons."]}], "barriers_of_the_other_hops_that_were_found,_in_r²SCAN_at_the_lower_cutoff_eV": [1.81, 2.07, 2.13], "notes": ["r²SCAN's search also met a minimum 0.16 eV under the start, with the defect 3.2 Å away and 5 of the atoms moved by over 0.5 Å."]}, {"charge": "0", "start": {"it_is": "a peroxide ion", "bonds": ["O–O at 1.532 Å"], "its_anions": [{"atom": "O", "its_metals_(and_how_many_O_each_has)": "Zn at 1.95 Å (4 O), In at 2.15 Å (6 O)", "Bader_charge_e": -0.69}, {"atom": "O", "its_metals_(and_how_many_O_each_has)": "Zn at 2.12 Å (4 O), In at 2.29 Å (5 O), In at 2.31 Å (6 O)", "Bader_charge_e": -0.72}]}, "other_charges'_lowest_forms,_with_electrons_at_the_conduction_edge": {"−1": {"away_Å": 6.1, "over_this_start,_with_that_move_but_no_barrier_eV": {"r²SCAN": -0.76, "HSE06": -0.9, "DD-PBE0": -1.57, "HISS": -1.29}}, "−2": {"away_Å": 6.1, "over_this_start,_with_that_move_but_no_barrier_eV": {"r²SCAN": -1.75, "HSE06": -2.11, "DD-PBE0": -3.31, "HISS": -2.7}}}, "search": "36 relaxations at neighbouring places, 18 NEBs and 26 saddles, some of which may be the same", "hops": [{"hop": "the O–O bond passes to another pair of O", "saddles_on_the_way": 3, "film's_change": {"furthest_move": "O by 2.20 Å", "move_over_0.5_Å": "2 O and 1 Zn", "bonds_broken": "2 In–O and 2 Zn–O", "bonds_made": "1 In–O and 2 Zn–O"}, "saddle": {"its_unstable_mode_moves_most": "O", "bonds": ["O–O at 2.069 Å", "O–O at 2.077 Å"], "its_anions": [{"atom": "O", "its_metals_(and_how_many_O_each_has)": "Ga at 1.85 Å (4 O), Zn at 2.03 Å (4 O), In at 2.29 Å (5 O)", "Bader_charge_e": -1.05, "spin": 0.15}, {"atom": "O", "its_metals_(and_how_many_O_each_has)": "Zn at 1.93 Å (4 O), Zn at 2.03 Å (5 O)", "Bader_charge_e": -0.71, "spin": 0.1}, {"atom": "O", "its_metals_(and_how_many_O_each_has)": "In at 2.05 Å (5 O), Zn at 2.05 Å (5 O), In at 2.17 Å (5 O)", "Bader_charge_e": -1.04, "spin": 0.11}], "moving_O's_metals": "Zn at 1.93 Å (4 O), Zn at 2.03 Å (5 O)", "atoms_within_3.5_Å_of_the_moving_O_xyz": "O 0.00 0.00 0.00; Zn 1.02 -1.55 -0.53; Zn -1.61 -0.82 -0.92; O 0.53 -1.39 1.43; O -0.59 0.68 -1.87; In 0.47 2.34 -1.29; O -0.55 -2.32 -1.41; Ga -0.05 -0.44 2.91; O 2.35 1.96 -0.22; Zn 1.38 2.36 1.54; O 0.42 1.34 2.86; O -3.16 -1.24 0.30; O -3.07 1.49 -0.10", "imaginary_wavenumber_cm⁻¹": 303}, "end": {"it_is": "a peroxide ion", "bonds": ["O–O at 1.494 Å"], "its_anions": [{"atom": "O", "its_metals_(and_how_many_O_each_has)": "Ga at 1.88 Å (4 O), In at 2.37 Å (5 O)", "Bader_charge_e": -0.75}, {"atom": "O", "its_metals_(and_how_many_O_each_has)": "Zn at 1.95 Å (3 O), Zn at 2.09 Å (4 O)", "Bader_charge_e": -0.66}]}, "end_over_the_start_eV": {"r²SCAN": 0.25, "HSE06": 0.18, "DD-PBE0": 0.14, "HISS": 0.13}, "barrier_eV": {"r²SCAN": 1.09, "HSE06": 1.52, "DD-PBE0": 1.62, "HISS": 1.75}, "barrier's_range_across_methods": {"eV": 0.66, "percent_of_their_mean": 44}, "zero-point_change_eV": -0.03, "rates": {"100 °C": {"prefactor_THz": 10.0, "log10_of_the_rate_per_second": {"r²SCAN": -1.7, "HSE06": -7.5, "DD-PBE0": -8.9, "HISS": -10.6}, "range_in_decades": 8.8}, "250 °C": {"prefactor_THz": 9.4, "log10_of_the_rate_per_second": {"r²SCAN": 2.5, "HSE06": -1.7, "DD-PBE0": -2.6, "HISS": -3.9}, "range_in_decades": 6.3}, "400 °C": {"prefactor_THz": 9.0, "log10_of_the_rate_per_second": {"r²SCAN": 4.8, "HSE06": 1.6, "DD-PBE0": 0.8, "HISS": -0.1}, "range_in_decades": 4.9}}, "notes": ["At the saddle, in HSE06, DD-PBE0, HISS and relaxed HSE06, it's at least partly spin-polarised, though the structure was found without spin."]}], "barriers_of_the_other_hops_that_were_found,_in_r²SCAN_at_the_lower_cutoff_eV": [1.16, 1.34, 1.71, 1.88, 2.85], "notes": ["In r²SCAN, HSE06, DD-PBE0 and HISS, another charge's lowest form lies under the top of every hop that was found, so it may sooner change its charge in a film that has free electrons. Doing so in place may take more.", "At the start, relaxing in HSE06 led to another structure, with a move of 0.6 Å, so that has no value."]}], "note_on_the_runs": "A run of rough relaxations has up to four, with the time of all and the steps of the longest.", "run_times": ["rough r²SCAN relaxations of a search, in our DFT code, 15 runs (169 atoms): 456 to 3,670 s each on 4 vCPUs (AMD EPYC, Intel Xeon).", "rough r²SCAN bands, with their saddles and descents, in our DFT code, 39 runs (169 atoms): 301 to 14,500 s each on 4 vCPUs (AMD EPYC, AMD EPYC 9755, Intel Xeon).", "r²SCAN saddle search and single point, in our DFT code, 3 runs (169 atoms): 218 to 933 s each on 8 vCPUs (AMD EPYC).", "single points in HSE06, DD-PBE0, HISS, with the search for lower states, in our DFT code, 6 runs (169 atoms): 41 to 266 s each on one H100.", "HSE06 saddle search and single point, in our DFT code, 3 runs (169 atoms): 38 to 128 s each on one H100.", "r²SCAN relaxation and single point, in our DFT code, 3 runs (169 atoms): 179 to 240 s each on 8 vCPUs (AMD EPYC).", "HSE06 relaxation and single point, in our DFT code, 3 runs (169 atoms): 23 to 30 s each on one H100.", "the whole cell's rough r²SCAN force constants, by finite differences, in our DFT code, 6 runs (169 atoms): 202 to 252 s each on one H100.", "single points in r²SCAN, HSE06, DD-PBE0, HISS, with the search for lower states, in our DFT code, 2 runs (169 atoms): 48 to 80 s each on one H100."]}